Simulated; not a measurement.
{"material": "Fm-3m PrH₂(110) on Pbcm PbO(100)", "family": "metals on semiconductors and insulators", "design": {"substrate": "PbO", "film": "PrH2", "fit": 1}, "method": "One abrupt interface between two stoichiometric slabs in vacuum, at 0 K, with the film strained to the substrate. Indices are on the axes of each space group's standard setting. Each crystal was relaxed beforehand in r²SCAN+rVV10 in VASP. The learned potential PET-MAD ranked its faces and endings, and with D3 chose the arrangement, and but for magnetic metals and some other magnets set the film's thinning and inner displacements and each slab's far face, which DFT holds as they are. r²SCAN+rVV10 in our DFT code (PAW, 480 eV, dipole correction) relaxed up to 6 Å on each side of the interface, and the same atoms of each slab alone, for up to three pairs of endings. The values are those of the pair with the highest work of separation less the cost of its two cuts, which is the potential's less what the bare slabs gain in DFT. Band edges are those of the unstrained bulk crystals in HSE06, plus any spin–orbit shift from r²SCAN in VASP, lined up by the atoms' potentials in each slab's middle, and followed to the interface along any field there.", "check_against_measurements": {"summary": "The barriers were compared with published measurements on 249 pairs, whatever face was measured and with a pair's two barriers related by its measured gap, and were 0.45 eV off for electrons and 0.53 for holes (root mean square), with the largest misses on wide gaps. Their differences between two substrates under one metal beat predicting none, though for electrons only narrowly without the gaps of over 5 eV, but those between two metals on one substrate didn't: they were 0.44 eV off against 0.38, though 70% of those measured at 0.2 eV or more had the right sign. The works were compared with those of 62 pairs, mostly from liquid drops on ceramics or glass and then raised by 28% (the median by which the solid metals' calculated surface energies exceed their liquids' measured surface tensions), and were 0.76 J/m² too high on average, most of all on nitrides, SiC and diamond, and their differences were worse than predicting none (1.04 against 0.54 J/m²). The dipole is unchecked. Where two metals' barriers were calculated to differ by 0.65 eV or more, the measured difference was typically a third of that, so a ranking of metals is the calculation's, and may not hold in real contacts. The 25 electron barriers that were calculated at 0.6 eV or less, with 1.5 eV or more for holes, were 0.5 eV too low on average. About a fifth of the library was added after this comparison: most of its magnets, ordered alloys and semimetals, every crystal of over 24 atoms, and those with Pr, Nd or a noble gas. Eleven electron barriers with those metals, seven of them Cr's, were then 0.77 eV off, or 0.43 without Cr on BN, which was 2.2 eV too low. Three more were stopped unfinished.", "properties": {"electron barrier": {"bar": "missed, with an error in a change of substrate of 0.63 eV, against a bar of 0.40 and 1.31 for predicting no change", "least_change_taken_as_resolved": "0.65 eV"}, "hole barrier": {"bar": "missed, with an error in a change of substrate of 0.80 eV, against a bar of 0.40 and 1.71 for predicting no change", "least_change_taken_as_resolved": "0.8 eV"}}, "failed": {"a barrier's change between two metals on one substrate": "an error of 0.44 eV, against a bar of 0.40 and 0.38 for predicting no change", "work of separation": "an error in a change of 1.04 J/m², against a bar of 0.45 and 0.54 for predicting no change"}}, "known_limit": "Against measurements of liquid metals on crystals with a gap, this method's works of separation did worse than predicting no change. They are those of ideal, clean faces, and can be many times the measured ones, above all on diamond, SiC and nitrides.", "warnings": ["The 4f electrons of Pr are held in the core, as for a trivalent atom, by pslibrary's PAW files with an added f projector that was set by agreement with VASP.", "Nothing tests how far the two crystals would react in time, or whether this interface could be grown. Other faces, endings or oxygen contents can give very different values."], "caution": "Some of these results are doubtful; see the notes after them.", "substrate": {"formula": "PbO", "space_group": "Pbcm", "lattice_lengths_A": [5.915, 5.502, 4.724], "face": "(100)", "cells_in_the_ending": 1, "outer_planes_before_relaxing": "Pb₂, O₂ at 0.6 Å, O₂ at 2.2 Å, Pb₂ at 2.7 Å", "on_the_relaxed_bare_face": "each element's outermost atom lies at a depth of 0.0 Å for Pb and 0.6 Å for O", "hse06_gap_eV": 2.9, "r2scan_rvv10_gap_without_spin_orbit_coupling_eV": 2.45, "spin_orbit_coupling_included": true, "bare_ionisation_energy_eV": 5.45, "bare_electron_affinity_eV": 2.55}, "film": {"formula": "PrH2", "space_group": "Fm-3m", "lattice_lengths_A": [5.542, 5.542, 5.542], "face": "(110)", "cells_in_the_ending": 1, "outer_planes_before_relaxing": "PrH₂, PrH₂ at 2.0 Å", "on_the_relaxed_bare_face": "each element's outermost atom lies at a depth of 0.0 Å for H and 0.2 Å for Pr", "note": "The lattice lengths are the unstrained crystal's, and the bare levels the strained film's.", "bare_work_function_eV": 1.82}, "fit": "5 cells of PrH₂(110) on 4 of PbO(100), with [001] along [010], in 104.0 Å² and 218 atoms; the film is strained by −0.7% and −3.5% in the plane and +0.9% along its normal", "values": {"electron_barrier_eV": -0.01, "hole_barrier_eV": 2.91, "work_of_separation_J_per_m2": 0.55, "shortest_distance_across_A": 3.01, "interface_dipole_eV": -0.72}, "standard_errors": {"electron_barrier_eV": 0.2, "hole_barrier_eV": 0.2, "interface_dipole_eV": 0.2}, "definitions": {"electron_barrier_eV": "The substrate's conduction edge less the Fermi level.", "hole_barrier_eV": "The Fermi level less the substrate's valence edge.", "work_of_separation_J_per_m2": "The energy to part the interface into two relaxed slabs, with the film still strained.", "shortest_distance_across_A": "The shortest distance between an atom of the substrate and one of the film.", "interface_dipole_eV": "How far joining raises the film's levels against the substrate's, from where a common vacuum level puts them.", "standard_errors": "Rough allowances for tied endings, a field in a slab, charge in r²SCAN's bands or a semimetal's gap on the k-mesh. They aren't statistical, and leave out the method's own error."}, "search": ["the learned potential PET-MAD, with D3's dispersion, relaxed 32 placings, and has a work of separation of 0.76 J/m² for this one", "PbO ends, before relaxing and in one cell of its face, in Pb₂, O₂ at 0.6 Å, O₂ at 2.2 Å, Pb₂ at 2.7 Å", "PrH₂ ends, before relaxing and in one cell of its face, in PrH₂, PrH₂ at 2.0 Å", "the potential has no spin, and was given La in place of Pr"], "other_endings": [], "bonding": "shortest distance across 3.01 Å (H–Pb, the film's atom first); contacts within 1.17 times their covalent radii and 0.7 Å of both atoms' shortest: Pr–Pb 6.7 per nm² at 3.37–3.53 Å", "structure": {"cell_A": [[0.0, 5.502, 0.0], [-18.896, 0.0, 0.0], [0.0, 0.0, 48.0]], "symbols": "Pb Pb O O O O Pb Pb Pb Pb O O O O Pb Pb Pb Pb O O O O Pb Pb Pb Pb O O O O Pb Pb Pb Pb O O O O Pb Pb Pb Pb O O O O Pb Pb Pb Pb O O O O Pb Pb Pb Pb O O O O Pb Pb Pb Pb O O O O Pb Pb Pb Pb O O O O Pb Pb Pb Pb O O O O Pb Pb Pb Pb O O O O Pb Pb Pb Pb O O O O Pb Pb Pb Pb O O O O Pb Pb Pb Pb O O O O Pb Pb Pb Pb O O O O Pb Pb Pr H H Pr H H Pr H H Pr H H Pr H H Pr H H Pr H H Pr H H Pr H H Pr H H Pr H H Pr H H Pr H H Pr H H Pr H H Pr H H Pr H H Pr H H Pr H H Pr H H Pr H H Pr H H Pr H H Pr H H Pr H H Pr H H Pr H H Pr H H Pr H H Pr H H", "substrate_atoms": 128, "positions_from_the_learned_potential_A": [[-10.62, 2.79, 7.22], [-12.98, 5.42, 7.22], [-10.62, 4.98, 7.79], [-12.98, 3.23, 7.79], [-12.98, 0.49, 9.38], [-10.62, 2.22, 9.38], [-12.98, 2.67, 9.95], [-10.61, 0.04, 9.94], [-10.63, 2.81, 13.15], [-12.99, 5.44, 13.15], [-10.63, 5.0, 13.72], [-12.99, 3.25, 13.72], [-12.99, 0.5, 15.31], [-10.63, 2.25, 15.31], [-12.99, 2.69, 15.88], [-10.63, 0.06, 15.88], [-10.63, 2.81, 19.07], [-12.99, 5.44, 19.07], [-10.63, 5.0, 19.64], [-12.99, 3.25, 19.64], [-12.99, 0.5, 21.23], [-10.63, 2.25, 21.23], [-12.99, 2.69, 21.8], [-10.63, 0.06, 21.8], [-10.62, 2.76, 24.9], [-12.98, 5.41, 24.98], [-10.61, 4.92, 25.57], [-12.99, 3.19, 25.54], [-13.02, 0.44, 27.2], [-10.6, 2.12, 27.06], [-12.95, 2.61, 27.65], [-10.62, 5.49, 27.7], [-5.89, 2.79, 7.22], [-8.25, 5.42, 7.22], [-5.89, 4.98, 7.79], [-8.25, 3.23, 7.79], [-8.26, 0.49, 9.38], [-5.89, 2.22, 9.38], [-8.25, 2.67, 9.95], [-5.89, 0.04, 9.94], [-5.9, 2.81, 13.15], [-8.27, 5.44, 13.15], [-5.9, 5.0, 13.72], [-8.27, 3.25, 13.72], [-8.27, 0.5, 15.31], [-5.9, 2.25, 15.31], [-8.27, 2.69, 15.88], [-5.9, 0.06, 15.88], [-5.9, 2.81, 19.07], [-8.27, 5.44, 19.07], [-5.9, 5.0, 19.64], [-8.27, 3.25, 19.64], [-8.27, 0.5, 21.23], [-5.9, 2.25, 21.23], [-8.27, 2.69, 21.8], [-5.9, 0.06, 21.8], [-5.89, 2.82, 24.94], [-8.27, 5.39, 24.98], [-5.89, 5.0, 25.56], [-8.24, 3.18, 25.53], [-8.22, 0.41, 27.21], [-5.92, 2.25, 27.15], [-8.27, 2.59, 27.65], [-5.86, 0.08, 27.68], [-1.17, 2.79, 7.22], [-3.53, 5.42, 7.22], [-1.17, 4.98, 7.79], [-3.53, 3.23, 7.79], [-3.53, 0.49, 9.38], [-1.17, 2.22, 9.38], [-3.53, 2.67, 9.95], [-1.17, 0.04, 9.94], [-1.18, 2.81, 13.15], [-3.54, 5.44, 13.15], [-1.18, 5.0, 13.72], [-3.54, 3.25, 13.72], [-3.54, 0.5, 15.31], [-1.18, 2.25, 15.31], [-3.54, 2.69, 15.88], [-1.18, 0.06, 15.88], [-1.18, 2.81, 19.07], [-3.54, 5.44, 19.07], [-1.18, 5.0, 19.64], [-3.54, 3.25, 19.64], [-3.54, 0.5, 21.23], [-1.18, 2.25, 21.23], [-3.54, 2.69, 21.8], [-1.18, 0.06, 21.8], [-1.17, 2.9, 24.98], [-3.54, 5.49, 24.92], [-1.17, 5.11, 25.54], [-3.51, 3.31, 25.54], [-3.48, 0.6, 27.08], [-1.17, 2.4, 27.25], [-3.54, 2.74, 27.65], [-1.17, 0.19, 27.67], [-15.34, 2.79, 7.22], [-17.7, 5.42, 7.22], [-15.34, 4.98, 7.79], [-17.7, 3.23, 7.79], [-17.7, 0.49, 9.38], [-15.34, 2.22, 9.38], [-17.7, 2.67, 9.95], [-15.34, 0.04, 9.94], [-15.35, 2.81, 13.15], [-17.71, 5.44, 13.15], [-15.35, 5.0, 13.72], [-17.71, 3.25, 13.72], [-17.71, 0.5, 15.31], [-15.35, 2.25, 15.31], [-17.71, 2.69, 15.88], [-15.35, 0.06, 15.88], [-15.35, 2.81, 19.07], [-17.71, 5.44, 19.07], [-15.35, 5.0, 19.64], [-17.71, 3.25, 19.64], [-17.71, 0.5, 21.23], [-15.35, 2.25, 21.23], [-17.71, 2.69, 21.8], [-15.35, 0.06, 21.8], [-15.35, 2.84, 24.97], [-17.7, 0.01, 24.91], [-15.34, 5.04, 25.56], [-17.71, 3.34, 25.56], [-17.73, 0.64, 27.06], [-15.32, 2.3, 27.19], [-17.7, 2.77, 27.67], [-15.39, 0.12, 27.68], [-14.29, 1.14, 40.53], [-16.18, 2.51, 40.77], [-12.4, 5.26, 40.78], [-12.4, 3.88, 38.7], [-14.3, 5.32, 38.67], [-14.29, 2.45, 38.67], [-14.29, 1.13, 36.63], [-12.4, 2.58, 36.65], [-16.18, 5.19, 36.65], [-12.41, 3.9, 34.63], [-14.31, 5.33, 34.62], [-14.3, 2.45, 34.62], [-14.3, 1.15, 32.59], [-12.42, 2.61, 32.57], [-12.41, 5.23, 32.61], [-12.38, 3.94, 30.67], [-14.3, 5.26, 30.67], [-14.25, 2.5, 30.61], [-18.07, 1.14, 40.53], [-1.07, 2.51, 40.77], [-16.18, 5.26, 40.78], [-16.18, 3.88, 38.7], [-18.08, 5.32, 38.67], [-18.07, 2.45, 38.67], [-18.07, 1.13, 36.63], [-16.18, 2.58, 36.65], [-1.06, 5.19, 36.65], [-16.19, 3.88, 34.61], [-18.08, 5.31, 34.62], [-18.08, 2.43, 34.6], [-18.08, 1.1, 32.56], [-16.2, 2.57, 32.56], [-16.19, 5.17, 32.53], [-16.16, 3.86, 30.6], [-18.08, 5.22, 30.6], [-18.06, 2.49, 30.68], [-2.95, 1.14, 40.53], [-4.84, 2.51, 40.77], [-1.06, 5.26, 40.78], [-1.06, 3.88, 38.7], [-2.96, 5.32, 38.67], [-2.96, 2.45, 38.67], [-2.95, 1.13, 36.63], [-1.07, 2.58, 36.65], [-4.84, 5.19, 36.65], [-1.07, 3.87, 34.6], [-2.95, 5.32, 34.61], [-2.96, 2.44, 34.6], [-2.96, 1.11, 32.56], [-1.08, 2.56, 32.53], [-1.07, 5.13, 32.49], [-1.07, 3.82, 30.54], [-2.96, 5.22, 30.6], [-3.0, 2.5, 30.66], [-6.73, 1.14, 40.53], [-8.62, 2.51, 40.77], [-4.84, 5.26, 40.78], [-4.84, 3.88, 38.7], [-6.74, 5.32, 38.67], [-6.74, 2.45, 38.67], [-6.73, 1.13, 36.63], [-4.85, 2.58, 36.65], [-8.62, 5.19, 36.65], [-4.84, 3.88, 34.61], [-6.73, 5.33, 34.62], [-6.74, 2.46, 34.63], [-6.74, 1.15, 32.59], [-4.85, 2.58, 32.55], [-4.86, 5.18, 32.54], [-4.89, 3.88, 30.6], [-6.75, 5.27, 30.69], [-6.8, 2.51, 30.61], [-10.51, 1.14, 40.53], [-12.4, 2.51, 40.77], [-8.62, 5.26, 40.78], [-8.62, 3.88, 38.7], [-10.52, 5.32, 38.67], [-10.51, 2.45, 38.67], [-10.51, 1.13, 36.63], [-8.63, 2.58, 36.65], [-12.4, 5.19, 36.65], [-8.62, 3.9, 34.64], [-10.52, 5.33, 34.63], [-10.52, 2.48, 34.65], [-10.52, 1.18, 32.62], [-8.63, 2.61, 32.58], [-8.64, 5.25, 32.63], [-8.65, 3.95, 30.69], [-10.53, 5.3, 30.75], [-10.51, 2.51, 30.6]], "relaxed_positions_A": [[-10.62, 2.79, 7.22], [-12.98, 5.42, 7.22], [-10.62, 4.98, 7.79], [-12.98, 3.23, 7.79], [-12.98, 0.49, 9.38], [-10.62, 2.22, 9.38], [-12.98, 2.67, 9.95], [-10.61, 0.04, 9.94], [-10.63, 2.81, 13.15], [-12.99, 5.44, 13.15], [-10.63, 5.0, 13.72], [-12.99, 3.25, 13.72], [-12.99, 0.5, 15.31], [-10.63, 2.25, 15.31], [-12.99, 2.69, 15.88], [-10.63, 0.06, 15.88], [-10.63, 2.81, 19.07], [-12.99, 5.44, 19.07], [-10.63, 5.0, 19.64], [-12.99, 3.25, 19.64], [-12.99, 0.5, 21.23], [-10.63, 2.25, 21.23], [-12.99, 2.69, 21.8], [-10.63, 0.06, 21.8], [-10.62, 2.75, 24.93], [-12.99, 5.39, 25.01], [-10.62, 4.9, 25.56], [-12.99, 3.19, 25.54], [-13.03, 0.43, 27.19], [-10.61, 2.11, 27.06], [-12.96, 2.61, 27.69], [-10.63, 5.48, 27.72], [-5.89, 2.79, 7.22], [-8.25, 5.42, 7.22], [-5.89, 4.98, 7.79], [-8.25, 3.23, 7.79], [-8.26, 0.49, 9.38], [-5.89, 2.22, 9.38], [-8.25, 2.67, 9.95], [-5.89, 0.04, 9.94], [-5.9, 2.81, 13.15], [-8.27, 5.44, 13.15], [-5.9, 5.0, 13.72], [-8.27, 3.25, 13.72], [-8.27, 0.5, 15.31], [-5.9, 2.25, 15.31], [-8.27, 2.69, 15.88], [-5.9, 0.06, 15.88], [-5.9, 2.81, 19.07], [-8.27, 5.44, 19.07], [-5.9, 5.0, 19.64], [-8.27, 3.25, 19.64], [-8.27, 0.5, 21.23], [-5.9, 2.25, 21.23], [-8.27, 2.69, 21.8], [-5.9, 0.06, 21.8], [-5.9, 2.79, 24.98], [-8.26, 5.38, 25.02], [-5.9, 4.96, 25.57], [-8.25, 3.17, 25.54], [-8.23, 0.39, 27.22], [-5.95, 2.19, 27.13], [-8.28, 2.59, 27.68], [-5.87, 0.04, 27.73], [-1.17, 2.79, 7.22], [-3.53, 5.42, 7.22], [-1.17, 4.98, 7.79], [-3.53, 3.23, 7.79], [-3.53, 0.49, 9.38], [-1.17, 2.22, 9.38], [-3.53, 2.67, 9.95], [-1.17, 0.04, 9.94], [-1.18, 2.81, 13.15], [-3.54, 5.44, 13.15], [-1.18, 5.0, 13.72], [-3.54, 3.25, 13.72], [-3.54, 0.5, 15.31], [-1.18, 2.25, 15.31], [-3.54, 2.69, 15.88], [-1.18, 0.06, 15.88], [-1.18, 2.81, 19.07], [-3.54, 5.44, 19.07], [-1.18, 5.0, 19.64], [-3.54, 3.25, 19.64], [-3.54, 0.5, 21.23], [-1.18, 2.25, 21.23], [-3.54, 2.69, 21.8], [-1.18, 0.06, 21.8], [-1.17, 2.85, 25.07], [-3.53, 5.46, 24.98], [-1.17, 5.06, 25.57], [-3.52, 3.29, 25.58], [-3.48, 0.57, 27.11], [-1.18, 2.35, 27.29], [-3.58, 2.7, 27.71], [-1.17, 0.14, 27.73], [-15.34, 2.79, 7.22], [-17.7, 5.42, 7.22], [-15.34, 4.98, 7.79], [-17.7, 3.23, 7.79], [-17.7, 0.49, 9.38], [-15.34, 2.22, 9.38], [-17.7, 2.67, 9.95], [-15.34, 0.04, 9.94], [-15.35, 2.81, 13.15], [-17.71, 5.44, 13.15], [-15.35, 5.0, 13.72], [-17.71, 3.25, 13.72], [-17.71, 0.5, 15.31], [-15.35, 2.25, 15.31], [-17.71, 2.69, 15.88], [-15.35, 0.06, 15.88], [-15.35, 2.81, 19.07], [-17.71, 5.44, 19.07], [-15.35, 5.0, 19.64], [-17.71, 3.25, 19.64], [-17.71, 0.5, 21.23], [-15.35, 2.25, 21.23], [-17.71, 2.69, 21.8], [-15.35, 0.06, 21.8], [-15.35, 2.81, 24.99], [-17.72, -0.03, 24.97], [-15.34, 4.99, 25.56], [-17.71, 3.31, 25.58], [-17.74, 0.6, 27.1], [-15.29, 2.23, 27.16], [-17.67, 2.73, 27.71], [-15.37, 0.07, 27.72], [-14.29, 1.16, 40.39], [-16.19, 2.53, 40.63], [-12.41, 5.28, 40.64], [-12.41, 3.91, 38.56], [-14.3, 5.34, 38.53], [-14.3, 2.47, 38.54], [-14.29, 1.15, 36.5], [-12.41, 2.6, 36.51], [-16.19, 5.21, 36.52], [-12.41, 3.91, 34.56], [-14.3, 5.32, 34.56], [-14.3, 2.49, 34.56], [-14.3, 1.16, 32.56], [-12.42, 2.57, 32.55], [-12.4, 5.28, 32.58], [-12.39, 3.93, 30.74], [-14.29, 5.27, 30.66], [-14.28, 2.54, 30.63], [-18.07, 1.16, 40.39], [-1.07, 2.53, 40.63], [-16.18, 5.28, 40.64], [-16.19, 3.91, 38.56], [-18.08, 5.34, 38.53], [-18.08, 2.47, 38.54], [-18.07, 1.15, 36.5], [-16.19, 2.6, 36.51], [-1.07, 5.21, 36.52], [-16.19, 3.9, 34.55], [-18.08, 5.31, 34.56], [-18.07, 2.48, 34.55], [-18.08, 1.13, 32.55], [-16.2, 2.55, 32.54], [-16.18, 5.24, 32.53], [-16.18, 3.9, 30.69], [-18.08, 5.26, 30.61], [-18.07, 2.53, 30.69], [-2.95, 1.16, 40.39], [-4.85, 2.53, 40.63], [-1.07, 5.28, 40.64], [-1.07, 3.91, 38.56], [-2.96, 5.34, 38.53], [-2.96, 2.47, 38.54], [-2.96, 1.15, 36.5], [-1.07, 2.6, 36.51], [-4.85, 5.21, 36.52], [-1.07, 3.89, 34.55], [-2.95, 5.31, 34.56], [-2.96, 2.48, 34.55], [-2.96, 1.14, 32.55], [-1.07, 2.54, 32.54], [-1.07, 5.22, 32.52], [-1.07, 3.88, 30.67], [-2.96, 5.26, 30.61], [-2.97, 2.53, 30.68], [-6.73, 1.16, 40.39], [-8.63, 2.53, 40.63], [-4.85, 5.28, 40.64], [-4.85, 3.91, 38.56], [-6.74, 5.34, 38.53], [-6.74, 2.47, 38.54], [-6.74, 1.15, 36.5], [-4.85, 2.6, 36.51], [-8.63, 5.21, 36.52], [-4.85, 3.9, 34.55], [-6.73, 5.33, 34.56], [-6.74, 2.5, 34.57], [-6.73, 1.17, 32.57], [-4.84, 2.56, 32.54], [-4.86, 5.25, 32.54], [-4.86, 3.91, 30.7], [-6.75, 5.28, 30.68], [-6.75, 2.54, 30.63], [-10.51, 1.16, 40.39], [-12.41, 2.53, 40.63], [-8.63, 5.28, 40.64], [-8.63, 3.91, 38.56], [-10.52, 5.34, 38.53], [-10.52, 2.47, 38.54], [-10.52, 1.15, 36.5], [-8.63, 2.6, 36.51], [-12.41, 5.21, 36.52], [-8.62, 3.91, 34.56], [-10.52, 5.33, 34.57], [-10.52, 2.51, 34.58], [-10.52, 1.18, 32.59], [-8.62, 2.57, 32.56], [-8.63, 5.29, 32.59], [-8.63, 3.93, 30.75], [-10.51, 5.29, 30.75], [-10.51, 2.54, 30.63]], "largest_force_eV_per_A": 0.021}, "notes_on_the_results": {"warnings": ["The Fermi level has reached r²SCAN's own conduction band, whose carriers hold it back, so the barriers are less sure. The edges are read just behind the relaxed atoms.", "A negative barrier's size isn't reliable, since the edges were corrected after the charge had settled, and the k-mesh misses the band's extremum. It means that there is little or no barrier, and that the other is about the gap."]}, "run_times": ["structure search with the learned potential PET-MAD and D3 (218 atoms): 337 s on 16 vCPUs (Intel Xeon).", "r²SCAN+rVV10 potentials and edges of a bulk crystal in our DFT code (8 atoms): 3 s on 16 vCPUs (AMD EPYC).", "HSE06 band edges of a bulk crystal in our DFT code (8 atoms): 5 s on 16 vCPUs (AMD EPYC).", "r²SCAN+rVV10 relaxation of a slab in our DFT code, 3 runs (90 to 218 atoms): 207 to 1,173 s each on 16 vCPUs (Intel Xeon).", "r²SCAN+rVV10 single point of a slab in our DFT code (218 atoms): 205 s on 60 vCPUs (Intel Xeon).", "r²SCAN+rVV10 single point of a slab in our DFT code, 2 runs (90 to 128 atoms): 83 to 152 s each on 16 vCPUs (Intel Xeon)."]}